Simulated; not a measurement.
{"formula": "Sc5Ti5Sn6", "space_group": "Amm2", "property": "magnetic ground state among collinear orders", "method": {"name": "r²SCAN", "program": "dft", "known_error": "On metals with no moment on V to Ni or in an f shell in our tests, it told rightly whether a magnet has a net moment or is an antiferromagnet in 4 of 7, gave moments to 7 of 18 that have no magnetic order, and made weak magnets' moments several times too large. Its competing phases and elements may have used any of our builds. Put on one zero, their energies agreed within 0.13 meV per atom in nine of ten, but about one magnetic run in fifty ended in another state."}, "notes": ["The moments are spins alone, and a site's is that within a sphere whose radius is about 0.4 of its atom's shortest bond.", "A label such as Sc1 counts that element's sites, in the structure's order.", "The values with spin–orbit coupling rest on a further run, with no atom moved and the spins started along c. All the others leave it out.", "r²SCAN can give a metal moments that are too large, or that the real one lacks, and can choose the wrong order."], "caution": "Some of these results are doubtful; see the notes after them.", "structure": {"cell": {"a": 5.703, "b": 14.241, "c": 8.309}, "sites": [["Sc", "2a", 0, 0, 0], ["Sc", "4d", 0, 0.1188, 0.3645], ["Sc", "4e", 0.5, 0.1198, 0.1268], ["Ti", "2b", 0.5, 0, 0.4928], ["Ti", "8f", 0.2512, 0.1672, 0.7455], ["Sn", "2a", 0, 0, 0.6412], ["Sn", "2b", 0.5, 0, 0.8457], ["Sn", "4d", 0, 0.1992, 0.0463], ["Sn", "4e", 0.5, 0.1952, 0.4455]], "relaxed_in": "r²SCAN", "starting_structure": "a guess, made by putting other elements into another crystal's structure, and relaxing or resizing it with learned potentials"}, "values": {"magnetic_order": "ferromagnetic", "kind_of_order_is_decided_in_this_method": true, "net_moment_μB_per_formula_unit": 5.09, "magnetisation_T": 0.18, "site_moments_μB": {"Sc1": 0.04, "Sc2": 0.06, "Sc3": 0.06, "Ti1": 0.33, "Ti2": 0.88, "Sn1": -0.05, "Sn2": -0.05, "Sn3": -0.05, "Sn4": -0.05}, "spin_polarisation_at_fermi_level_percent": -17, "with_spin_orbit": {"sizes_of_spin_moments_μB": {"Ti": {"from": 0.29, "to": 0.86}}, "net_spin_moment_μB_per_formula_unit": 4.99}, "without_it_on_the_same_k_points": {"sizes_of_spin_moments_μB": {"Ti": {"from": 0.28, "to": 0.86}}, "net_spin_moment_μB_per_formula_unit": 4.97}, "list_of_orders": [{"order": "parallel spins", "energy_meV_per_magnetic_atom": 0}, {"order": "spins opposed in none of the Ti2–Ti2 pairs at 2.84 Å, none at 2.87 Å, all of the Ti1–Ti2 pairs at 3.48 Å, none of the Ti2–Ti2 pairs at 4.76 Å and all at 4.78 Å", "energy_meV_per_magnetic_atom": 17.4}, {"order": "spins opposed in none of the Ti2–Ti2 pairs at 2.84 Å, none at 2.87 Å, none of the Ti1–Ti2 pairs at 3.48 Å, none of the Ti2–Ti2 pairs at 4.76 Å and half at 4.78 Å", "energy_meV_per_magnetic_atom": 24}, {"order": "spins opposed in all of the Ti2–Ti2 pairs at 2.84 Å, none at 2.87 Å, half of the Ti1–Ti2 pairs at 3.48 Å, none of the Ti2–Ti2 pairs at 4.76 Å and none at 4.78 Å", "energy_meV_per_magnetic_atom": 34}]}, "ground_state": {"method": "r²SCAN", "program": "dft", "energy_above_hull_meV_per_atom": 6}, "notes_on_the_results": {"notes": ["By their coarse meshes of k-points, the list's energies can be several meV off.", "The polarisation is averaged over about 0.1 eV, and is negative since it favours the minority spin.", "This is the lowest state found from 15 collinear starts. The list's distances and energies, per magnetic atom, are from rougher runs with fewer k-points, on the structure relaxed from parallel spins. With the two compared states relaxed and with the full k-points, the best other state lies 15.8 meV per magnetic atom higher. The list leaves out further states, from +26 up. The atoms that count as magnetic here are 4/5 of the Ti."]}}